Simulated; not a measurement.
{"series": "The cleavage of diamond-cubic Si on (1 1 1), with guests on Si sites, 1 in 2 cells", "what_changes": "the guest", "about": "These values are gathered from the members' own records, and the series may have further members that aren't given here. A pair of members is compared in the methods that have both. The methods disagree on it if two put it in opposite orders, each by more than any stated margin, and it's otherwise too close to tell if one is within that margin. Signs are counted likewise. A percentage is null where the mean size is within the margin. Agreement between methods doesn't show that they're right.", "quantities": [{"quantity": "the change in the relaxed work of separation, in eV for each guest", "methods_and_checks": ["The work of separation is the energy to part the crystal at a cut, per unit area, and so is the sum of the two new faces' energies. The rigid one moves the two sides apart with no atom relaxed, and the traction is its slope with the opening. The relaxed work's change for each guest is the guest's energy on the new face less that in the crystal, which is the segregation energy in Rice and Wang's theory of embrittlement. A negative one weakens the crystal. The number of guests is fixed, as in a fast fracture, and every cell is neutral. r²SCAN relaxed a member in VASP 6.6.1 (a patched build), and any other functional is a single point on its structures, strained to its own lattice but for HSE06 and r²SCAN+rVV10. Values of this sort haven't been checked against measurements."], "members": [{"member": "P", "note": "The clean slab's relaxation reaches its held middle, whose bonds changed by up to 4.3% and whose forces reach 0.6 eV/Å. So a thicker slab may give a lower work. ", "r2SCAN": -1.53, "PBEsol": -1.09, "r2SCAN+rVV10": -1.5, "HSE06": -1.61}, {"member": "Ge", "note": "The clean slab's relaxation reaches its held middle, whose bonds changed by up to 4.3% and whose forces reach 0.6 eV/Å. So a thicker slab may give a lower work. "}, {"member": "As", "note": "The clean slab's relaxation reaches its held middle, whose bonds changed by up to 4.3% and whose forces reach 0.6 eV/Å. So a thicker slab may give a lower work. ", "r2SCAN": -1.83, "PBEsol": -1.39, "r2SCAN+rVV10": -1.8, "HSE06": -1.91}]}, {"quantity": "the change in the peak of the rigid traction, in per cent", "methods_and_checks": ["The work of separation is the energy to part the crystal at a cut, per unit area, and so is the sum of the two new faces' energies. The rigid one moves the two sides apart with no atom relaxed, and the traction is its slope with the opening. The relaxed work's change for each guest is the guest's energy on the new face less that in the crystal, which is the segregation energy in Rice and Wang's theory of embrittlement. A negative one weakens the crystal. The number of guests is fixed, as in a fast fracture, and every cell is neutral. r²SCAN relaxed a member in VASP 6.6.1 (a patched build), and any other functional is a single point on its structures, strained to its own lattice but for HSE06 and r²SCAN+rVV10. Values of this sort haven't been checked against measurements."], "members": [{"member": "P", "note": "The clean slab's relaxation reaches its held middle, whose bonds changed by up to 4.3% and whose forces reach 0.6 eV/Å. So a thicker slab may give a lower work. ", "r2SCAN": -21.8, "PBEsol": -18.2, "r2SCAN+rVV10": -20.7}, {"member": "Ge", "note": "The clean slab's relaxation reaches its held middle, whose bonds changed by up to 4.3% and whose forces reach 0.6 eV/Å. So a thicker slab may give a lower work. ", "r2SCAN": -3.2, "PBEsol": -3.3, "r2SCAN+rVV10": -2.9}, {"member": "As", "note": "The clean slab's relaxation reaches its held middle, whose bonds changed by up to 4.3% and whose forces reach 0.6 eV/Å. So a thicker slab may give a lower work. ", "r2SCAN": -30.4, "PBEsol": -26.0, "r2SCAN+rVV10": -28.8}], "agreement": {"margin": 1.0, "all methods": {"on_each_member's_sign": {"agree": 3, "disagree": 0}, "on_each_pair's_order": {"agree": 3, "disagree": 0}}, "PBEsol against r2SCAN": {"on_each_member's_sign": {"agree": 3, "disagree": 0}, "on_each_pair's_order": {"agree": 3, "disagree": 0}, "mean_difference": 2.63, "mean_absolute_difference_as_percent_of_the_mean_size": 14.6, "mean_absolute_difference_in_changes_between_members_as_percent_of_their_mean_size": 16.5}, "r2SCAN+rVV10 against r2SCAN": {"on_each_member's_sign": {"agree": 3, "disagree": 0}, "on_each_pair's_order": {"agree": 3, "disagree": 0}, "mean_difference": 1.0, "mean_absolute_difference_as_percent_of_the_mean_size": 5.4, "mean_absolute_difference_in_changes_between_members_as_percent_of_their_mean_size": 4.8}}}]}